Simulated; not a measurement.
{"title": "Diffusion of Si through ordered TiAlN₂, as an interstitial", "series": ["Guests in ordered TiAlN₂, between the sites", "Si in conducting nitrides, between the sites"], "method": "Plane-wave PAW DFT in our DFT code, in a neutral periodic cell of the ideal crystal, of fixed size, at 0 K, with no zero-point energy or spin–orbit coupling. The learned potential PET-OMat-S 1.0 proposed starting structures, and gives none of the values. r²SCAN relaxed them with quicker settings: a 2×2×2 k-mesh, a smearing of 0.2 eV, coarser grids, larger cores for a host's late metals, and plane waves that fade out around 390 eV. r²SCAN's energies are single points at those structures, on a 6×6×6 mesh (interpolated from a coarser one) with that cutoff at 510 eV and a search for lower electronic and magnetic states, and are extrapolated from a smearing of 0.1 eV to none. PBEsol, RPBE and optB86b-vdW gave single points on the coarse mesh, with spin only where r²SCAN has moments and with those structures stretched to each one's own lattice, and take r²SCAN's correction for the mesh. HSE06 did likewise at r²SCAN's lattice, for r²SCAN's lowest form and highest saddle alone, though a hybrid on so coarse a mesh is unreliable in a conductor.", "search": "The potential found 14 forms and tried 38 paths between them. r²SCAN then made 19 relaxations, screened the saddles that could matter by single points, and made 5 climbing-image elastic bands, from bent starts. No saddle's vibrations were calculated. The search lets the guest push out a host atom that stays near, but adds no other defect to the ideal crystal. This is diffusion through the perfect lattice, while in a real film grain boundaries are often much faster.", "definitions": "The migration barrier is the highest saddle of the lowest path found on which the guest can travel without end, over the defect's lowest form. The highest saddle over the guest's own element is the solution energy plus the barrier. The guest comes from diamond-cubic Si. A relaxation volume is by how much the defect would swell the crystal at a fixed shape (which the bulk modulus also assumes), and directions are on the conventional cell's three axes.", "known_errors": "Interstitials' barriers in compounds haven't been checked against measurements. In tests, a final mesh 1.6 times as dense moved 9 barriers by 0.01 eV on average (0.4% of their size, and 0.03 eV at most), and 21 vacancies' formation energies by 0.03 eV on average (1.4% of their size, and 0.13 eV at most). Cells of twice the size moved 14 barriers by 0.09 eV on average (3.0% of their size, and 0.39 eV at most), and 12 vacancies' formation energies by 0.07 eV on average (2.3% of their size, and 0.29 eV at most). VASP in our DFT code's place moved 7 barriers by 0.01 eV on average (0.3% of their size, and 0.02 eV at most), and 4 vacancies' formation energies by 0.01 eV on average (0.3% of their size, and 0.02 eV at most). The search can miss a lower path or form. Of 53 routes that a test searched again, twice as hard and with other potentials, 4 ended with a saddle or a resting form over 0.1 eV lower, and 2 with one that much higher, by up to 23% of the barrier. ", "doubts": ["Some of these results are doubtful; see the notes after them."], "host": {"name": "ordered TiAlN₂", "structure": "rock salt with its two metals in the γ-LiFeO₂ order, as a model of the random alloy", "space_group": "I4_1/amd (141)", "r²SCAN lattice constants, Å": [4.155, 4.155, 8.316], "r²SCAN bulk modulus, GPa": 278, "supercell": "128 sites, at least 11.75 Å from their images", "formation energy, eV per atom": {"r²SCAN": -1.56, "PBEsol": -1.51, "RPBE": -1.14, "optB86b-vdW": -1.54}, "r²SCAN mean Bader charges, e": {"Ti": 1.85, "Al": 2.54, "N": -2.19}}, "values": {"migration barrier, eV": {"r²SCAN": 1.38, "PBEsol": 1.27, "RPBE": 1.2, "optB86b-vdW": 1.28, "HSE06": 1.46}, "solution energy, eV": {"r²SCAN": 9.53, "PBEsol": 8.89, "RPBE": 8.58, "optB86b-vdW": 8.91}, "highest saddle over the guest's own element, eV": {"r²SCAN": 10.91, "PBEsol": 10.17, "RPBE": 9.79, "optB86b-vdW": 10.19}, "directions": "That barrier is for travel along [1 0 0] or any equivalent.", "migration barrier in all three dimensions, eV": {"r²SCAN": 1.42, "PBEsol": 1.33, "RPBE": 1.25, "optB86b-vdW": 1.3}, "agreement": "r²SCAN, PBEsol, RPBE and optB86b-vdW put the migration barrier from 1.20 to 1.38 eV, a spread of 13% of r²SCAN's value."}, "rates": {"about": "Each is log₁₀ of a rate in s⁻¹, as ν exp(−E/kT) with that functional's energy. ν is 9 THz, the frequency in a sine-shaped well of the limiting hop's r²SCAN height, length and mass. That leaves out the entropy and the number of equivalent hops, which can add two or more decades, and an error of 0.1 eV is 0.75 decades at 400 °C.", "one interstitial's passages over the highest saddle": {"100 °C": {"r²SCAN": -5.7, "PBEsol": -4.2, "RPBE": -3.3, "optB86b-vdW": -4.4}, "400 °C": {"r²SCAN": 2.6, "PBEsol": 3.4, "RPBE": 4.0, "optB86b-vdW": 3.3}, "800 °C": {"r²SCAN": 6.5, "PBEsol": 7.0, "RPBE": 7.3, "optB86b-vdW": 6.9}}}, "the lowest form, in r²SCAN": {"form": "The guest lies off the sites, 0.97 Å from the nearest. Empty or shared site: Al (1.0 Å from the guest). An atom of Al (2.1 Å from the guest) lies off the sites, 1.81 Å from an atom of N.", "guest's nearest atoms' distances, Å": {"N": [1.74, 1.76, 1.8], "Al": [2.06]}, "guest's Bader charge, e": 1.57, "guest's Bader volume, Å³": 7.4, "guest's moment, μB": 0.0, "relaxation volume, Å³": 21.5, "atoms around the guest (x y z from it, Å)": "N -0.47 -0.53 1.59; N 1.65 -0.49 -0.36; N -0.48 1.62 -0.62; Al -1.21 -1.19 -1.17; Ti 1.67 1.64 -0.56; Ti -0.55 1.62 1.69; Al 1.70 -0.61 1.67; N 1.55 1.53 1.67; N -0.59 -0.58 -2.75; N -2.82 -0.63 -0.46; N -0.61 -2.84 -0.70; Al -0.55 1.50 -2.64; Ti 1.53 -0.58 -2.63; Ti -2.66 1.52 -0.54; Ti 1.52 -2.67 -0.54; Ti -0.55 -2.67 1.53; Al -2.68 -0.58 1.53; N -2.62 1.49 1.64; N 1.52 1.50 -2.72; N 1.53 -2.64 1.65"}, "the highest saddle, in r²SCAN": {"on a hop in which": "an atom of Al moves 1.32 Å and the guest moves 1.1 Å", "guest's nearest atoms' distances, Å": {"N": [1.73, 1.78], "Al": [2.03], "Ti": [2.15]}, "guest's Bader charge, e": 0.86, "guest's Bader volume, Å³": 9.2, "guest's moment, μB": 0.0, "relaxation volume, Å³": 23.2, "atoms around the guest (x y z from it, Å)": "N 0.00 -1.44 -0.97; N 0.00 0.95 1.50; Al 0.00 1.58 -1.27; Ti 0.00 -1.36 1.67; Ti 2.10 -1.11 -0.73; Ti -2.10 -1.11 -0.73; N 2.18 1.05 -0.65; N -2.18 1.04 -0.65; Al 2.11 0.99 1.37; Al -2.12 0.99 1.37; N 2.09 -1.15 1.50; N -2.09 -1.15 1.50; N 0.00 0.98 -2.92; Al 0.00 -1.13 -2.87; Ti 0.00 3.09 1.36; Al 0.00 -3.29 -0.75; N 0.00 3.28 -0.88"}, "path": {"about": "Energies here are r²SCAN's with the quicker settings, over form A, which is the lowest with the final ones. These hops can be repeated without end, and each round advances the guest by 2.08 Å along [1 0 0] on average.", "forms": {"A": {"energy, eV": 0.0, "form": "The guest lies off the sites, 0.97 Å from the nearest. Empty or shared site: Al (1.0 Å from the guest). An atom of Al (2.1 Å from the guest) lies off the sites, 1.81 Å from an atom of N."}, "B": {"energy, eV": 0.24, "form": "The guest lies off the sites, 1.74 Å from the nearest."}}, "hops": [{"from": "A", "to": "B", "in which": "the guest moves 0.84 Å", "top, eV": 0.61}, {"from": "B", "to": "A", "in which": "the guest moves 0.84 Å", "top, eV": 0.61}, {"from": "A", "to": "A", "in which": "an atom of Al moves 1.32 Å and the guest moves 1.1 Å", "top, eV": 1.35}]}, "notes_on_the_results": {"doubts": ["With the quicker settings r²SCAN also found a structure 0.71 eV under the lowest interstitial, in which the defect has come apart or disordered the host. It isn't counted."]}, "run_times": ["r²SCAN relaxation of the perfect supercell, in our DFT code (128 atoms): 61 s on 16 vCPUs (AMD EPYC).", "r²SCAN single points at the full cutoff, on the fine mesh with a search for lower electronic states, and on the coarse mesh, in our DFT code, 4 runs (128 to 129 atoms): 960 to 4,164 s each on 16 vCPUs (AMD EPYC, Intel Xeon).", "single points in PBEsol, RPBE, optB86b-vdW, in our DFT code, 2 runs (128 to 129 atoms): 77 to 400 s each on 8 vCPUs (AMD EPYC).", "relaxations of a reference crystal or molecule in each functional, in our DFT code, 10 runs (2 to 8 atoms): 4 to 107 s each on 8 vCPUs (AMD EPYC).", "a search for forms and paths with the learned potential PET-OMat-S 1.0, which only proposes structures (129 atoms): 609 s on 8 vCPUs (AMD EPYC).", "a stretch of the search for the lowest path, which is many r²SCAN relaxations and elastic bands, in our DFT code (129 atoms): 2,413 s on 16 vCPUs (AMD EPYC).", "single points in HSE06, in our DFT code (129 atoms): 52 s on one H200."]}